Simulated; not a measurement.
{"material": "F-43m InAs(110) on Fm-3m ZrO₂(110)", "family": "junctions of semiconductors and insulators", "design": {"substrate": "ZrO2 Fm-3m", "film": "InAs", "fit": 1}, "method": "One abrupt interface between two stoichiometric slabs in vacuum, at 0 K, with the film strained to the substrate. Indices are on the axes of each space group's standard setting. Each crystal was relaxed beforehand in r²SCAN+rVV10 in VASP. The learned potential PET-MAD ranked its faces and endings, and with D3 chose the arrangement, and but for magnetic metals and some other magnets set the film's thinning and inner displacements and each slab's far face, which DFT holds as they are. r²SCAN+rVV10 in our DFT code (PAW, 480 eV, dipole correction) relaxed up to 6 Å on each side of the interface, and the same atoms of each slab alone, for up to three pairs of endings. The values are those of the pair with the highest work of separation less the cost of its two cuts, which is the potential's less what the bare slabs gain in DFT. Band edges are those of the unstrained bulk crystals in HSE06, plus any spin–orbit shift from r²SCAN in VASP, lined up by the atoms' potentials in each slab's middle, and followed to the interface along any field there.", "check_against_measurements": {"summary": "The valence offsets were compared with published measurements on 103 pairs, whatever face was measured, and the conduction offsets on 40, many of them derived from measured gaps. They were 0.91 and 0.93 eV off (root mean square). Half of the valence offsets were within 0.38 eV, but 19 missed by over 1 eV, and the worst by 3.9 eV. Sorted afterwards, those with a face that is said to be made neutral by a partly filled plane, or with a warning of a field, did no better than predicting no change, and those with a gap of over 6 eV were about 1.2 eV off. The work and the dipole are unchecked. About a fifth of the library was added after this comparison: most of its magnets, ordered alloys and semimetals, every crystal of over 24 atoms, and those with Pr, Nd or a noble gas.", "properties": {"valence offset": {"bar": "missed, with a mean error in a change of 0.92 eV, against a bar of 0.35 and 1.76 for predicting no change", "least_change_taken_as_resolved": "0.95 eV"}, "conduction offset": {"bar": "missed, with a mean error in a change of 0.70 eV, against a bar of 0.35 and 1.42 for predicting no change", "least_change_taken_as_resolved": "0.95 eV"}}}, "known_limit": "Our DFT code often warns that a k-mesh, which is shifted off Γ, lacks the crystal's symmetry. For 107 bulk crystals with that warning, the HSE06 gaps were within 0.1 eV of VASP's. Its effect on the slabs is untested.", "warnings": ["Nothing tests how far the two crystals would react in time, or whether this interface could be grown. Other faces, endings or oxygen contents can give very different values."], "caution": "Some of these results are doubtful; see the notes after them.", "substrate": {"formula": "ZrO2", "space_group": "Fm-3m", "lattice_lengths_A": [5.081, 5.081, 5.081], "face": "(110)", "cells_in_the_ending": 1, "outer_planes_before_relaxing": "ZrO₂, ZrO₂ at 1.8 Å", "on_the_relaxed_bare_face": "each element's outermost atom lies at a depth of 0.0 Å for O and 0.3 Å for Zr", "hse06_gap_eV": 5.0, "r2scan_rvv10_gap_without_spin_orbit_coupling_eV": 3.89, "spin_orbit_coupling_included": true, "bare_ionisation_energy_eV": 6.54, "bare_electron_affinity_eV": 1.54}, "film": {"formula": "InAs", "space_group": "F-43m", "lattice_lengths_A": [6.088, 6.088, 6.088], "face": "(110)", "cells_in_the_ending": 1, "outer_planes_before_relaxing": "InAs, InAs at 2.2 Å", "on_the_relaxed_bare_face": "each element's outermost atom lies at a depth of 0.0 Å for As and 0.7 Å for In", "note": "The lattice lengths are the unstrained crystal's, and the bare levels the strained film's.", "hse06_gap_eV": 0.29, "r2scan_rvv10_gap_without_spin_orbit_coupling_eV": 0.12, "spin_orbit_coupling_included": true, "bare_ionisation_energy_eV": 5.18, "bare_electron_affinity_eV": 4.89}, "fit": "2 cells of InAs(110) on 3 of ZrO₂(110), with [001] along [1-1-2], in 54.8 Å² and 143 atoms; the film is strained by +2.2% and +2.2% in the plane and −1.5% along its normal", "values": {"valence_offset_eV": 2.86, "conduction_offset_eV": -1.84, "work_of_separation_J_per_m2": 0.86, "shortest_distance_across_A": 2.06, "interface_dipole_eV": 1.5, "alignment": "straddling (type I), with the lower conduction edge in InAs and the higher valence edge in InAs"}, "standard_errors": {}, "definitions": {"valence_offset_eV": "The film's valence edge less the substrate's.", "conduction_offset_eV": "The film's conduction edge less the substrate's.", "work_of_separation_J_per_m2": "The energy to part the interface into two relaxed slabs, with the film still strained.", "shortest_distance_across_A": "The shortest distance between an atom of the substrate and one of the film.", "interface_dipole_eV": "How far joining raises the film's levels against the substrate's, from where a common vacuum level puts them."}, "search": ["the learned potential PET-MAD, with D3's dispersion, relaxed 32 placings, and has a work of separation of 0.93 J/m² for this one", "ZrO₂ ends, before relaxing and in one cell of its face, in ZrO₂, ZrO₂ at 1.8 Å", "InAs ends, before relaxing and in one cell of its face, in InAs, InAs at 2.2 Å"], "other_endings": [], "bonding": "shortest distance across 2.06 Å (In–O, the film's atom first); contacts within 1.17 times their covalent radii and 0.7 Å of both atoms' shortest: In–O 1.8 per nm² at 2.06 Å, As–Zr 3.7 per nm² at 2.87–3.32 Å", "structure": {"cell_A": [[3.593, 5.081, 0.0], [-7.185, 5.081, 0.0], [0.0, 0.0, 56.0]], "symbols": "Zr O O Zr O O Zr O O Zr O O Zr O O Zr O O Zr O O Zr O O Zr O O Zr O O Zr O O Zr O O Zr O O Zr O O Zr O O Zr O O Zr O O Zr O O Zr O O Zr O O Zr O O Zr O O Zr O O Zr O O Zr O O Zr O O Zr O O Zr O O Zr O O Zr O O Zr O O Zr O O Zr O O In As In As In As In As In As In As In As In As In As In As In As In As In As In As In As In As In As In As In As In As In As In As", "substrate_atoms": 99, "positions_from_the_learned_potential_A": [[-3.59, 5.08, 7.16], [-1.8, 6.31, 6.89], [-5.39, 3.86, 6.89], [-1.79, 7.62, 8.55], [-3.59, 8.88, 8.73], [-3.59, 6.35, 8.73], [-3.59, 5.08, 10.6], [-1.8, 6.35, 10.52], [-5.39, 3.82, 10.52], [-1.8, 7.62, 12.31], [-3.59, 8.89, 12.31], [-3.59, 6.35, 12.31], [-3.59, 5.08, 14.11], [-1.8, 6.35, 14.11], [-5.39, 3.81, 14.11], [-1.8, 7.62, 15.91], [-3.59, 8.89, 15.91], [-3.59, 6.35, 15.91], [-3.59, 5.08, 17.7], [-1.8, 6.35, 17.7], [-5.39, 3.81, 17.7], [-1.8, 7.62, 19.5], [-3.59, 8.89, 19.5], [-3.59, 6.35, 19.5], [-3.58, 5.12, 21.25], [-1.86, 6.47, 21.24], [-5.41, 3.95, 21.32], [-1.82, 7.64, 22.97], [-3.7, 8.75, 22.99], [-3.4, 6.18, 23.35], [-3.79, 4.74, 24.82], [-0.31, 5.87, 26.49], [-1.89, 8.62, 24.84], [-3.59, 10.16, 7.16], [-5.39, 6.31, 6.89], [1.8, 3.86, 6.89], [-5.39, 7.62, 8.55], [0.0, 3.8, 8.73], [0.0, 1.27, 8.73], [3.59, 5.08, 10.6], [-5.39, 6.35, 10.52], [1.8, 3.82, 10.52], [1.8, 2.54, 12.31], [0.0, 3.81, 12.31], [-0.0, 1.27, 12.31], [0.0, 0.0, 14.11], [-5.39, 6.35, 14.11], [1.8, 3.81, 14.11], [1.8, 2.54, 15.91], [0.0, 3.81, 15.91], [-0.0, 1.27, 15.91], [0.0, 0.0, 17.7], [-5.39, 6.35, 17.7], [1.8, 3.81, 17.7], [1.8, 2.54, 19.5], [0.0, 3.81, 19.5], [-0.0, 1.27, 19.5], [3.5, 5.08, 21.22], [-5.2, 6.54, 21.38], [1.77, 4.04, 21.14], [-5.34, 7.43, 23.36], [0.14, 3.58, 23.08], [0.11, 1.1, 23.01], [-3.64, 10.06, 24.65], [-5.41, 6.1, 24.92], [1.91, 3.75, 25.04], [0.0, 5.08, 7.16], [1.8, 6.31, 6.89], [-1.8, 3.86, 6.89], [-1.79, 2.54, 8.55], [-3.59, 3.8, 8.73], [0.0, 6.35, 8.73], [-0.0, 5.08, 10.6], [-1.8, 1.27, 10.52], [-1.8, 3.82, 10.52], [-1.8, 2.54, 12.31], [-3.59, 3.81, 12.31], [-0.0, 6.35, 12.31], [-0.0, 5.08, 14.11], [-1.8, 1.27, 14.11], [-1.8, 3.81, 14.11], [-1.8, 2.54, 15.91], [-3.59, 3.81, 15.91], [-0.0, 6.35, 15.91], [-0.0, 5.08, 17.7], [1.8, 6.35, 17.7], [-1.8, 3.81, 17.7], [-1.8, 2.54, 19.5], [-3.59, 3.81, 19.5], [-0.0, 6.35, 19.5], [0.01, 5.09, 21.29], [-1.86, 1.45, 21.4], [-1.77, 3.97, 21.33], [-1.7, 2.61, 23.2], [-3.61, 3.63, 23.03], [-0.31, 6.16, 23.24], [0.17, 4.97, 24.89], [-1.69, 1.21, 24.69], [-1.82, 4.09, 24.79], [-6.25, 4.65, 48.39], [-0.13, 1.87, 49.11], [0.68, 3.02, 46.85], [-3.83, 8.06, 46.75], [-2.9, 9.39, 44.62], [-0.21, 1.75, 44.67], [0.68, 3.02, 42.53], [-3.83, 8.08, 42.53], [0.68, 6.83, 40.41], [-0.23, 1.73, 40.41], [0.68, 3.02, 38.29], [-0.23, 5.54, 38.29], [-2.91, 9.37, 36.17], [-0.23, 1.73, 36.17], [0.68, 3.02, 34.05], [-3.83, 8.08, 34.05], [-2.9, 9.39, 31.95], [-0.22, 1.74, 31.92], [0.62, 3.0, 29.71], [-3.87, 8.06, 29.85], [-6.33, 4.67, 28.2], [-0.24, 1.87, 27.46], [-2.66, 2.11, 48.39], [-3.72, 4.41, 49.11], [-2.91, 5.56, 46.85], [-0.24, 5.52, 46.75], [0.7, 6.85, 44.62], [-3.81, 4.29, 44.67], [-2.91, 5.56, 42.53], [-0.23, 5.54, 42.53], [-2.91, 9.37, 40.41], [-3.83, 4.27, 40.41], [-2.91, 5.56, 38.29], [-3.83, 8.08, 38.29], [0.68, 6.83, 36.17], [-3.83, 4.27, 36.17], [-2.91, 5.56, 34.05], [-0.23, 5.54, 34.05], [0.71, 6.86, 31.97], [-3.81, 4.3, 31.9], [-2.83, 5.61, 29.77], [-0.21, 5.52, 29.91], [0.71, 6.94, 27.9], [-3.78, 4.38, 27.65]], "relaxed_positions_A": [[-3.59, 5.08, 7.16], [-1.8, 6.31, 6.89], [-5.39, 3.86, 6.89], [-1.79, 7.62, 8.55], [-3.59, 8.88, 8.73], [-3.59, 6.35, 8.73], [-3.59, 5.08, 10.6], [-1.8, 6.35, 10.52], [-5.39, 3.82, 10.52], [-1.8, 7.62, 12.31], [-3.59, 8.89, 12.31], [-3.59, 6.35, 12.31], [-3.59, 5.08, 14.11], [-1.8, 6.35, 14.11], [-5.39, 3.81, 14.11], [-1.8, 7.62, 15.91], [-3.59, 8.89, 15.91], [-3.59, 6.35, 15.91], [-3.59, 5.08, 17.7], [-1.8, 6.35, 17.7], [-5.39, 3.81, 17.7], [-1.8, 7.62, 19.5], [-3.59, 8.89, 19.5], [-3.59, 6.35, 19.5], [-3.58, 5.12, 21.27], [-1.86, 6.49, 21.23], [-5.41, 3.97, 21.31], [-1.83, 7.65, 22.97], [-3.71, 8.77, 22.99], [-3.4, 6.19, 23.36], [-3.8, 4.72, 24.83], [-0.33, 5.86, 26.48], [-1.9, 8.62, 24.84], [-3.59, 10.16, 7.16], [-5.39, 6.31, 6.89], [1.8, 3.86, 6.89], [-5.39, 7.62, 8.55], [0.0, 3.8, 8.73], [0.0, 1.27, 8.73], [3.59, 5.08, 10.6], [-5.39, 6.35, 10.52], [1.8, 3.82, 10.52], [1.8, 2.54, 12.31], [0.0, 3.81, 12.31], [0.0, 1.27, 12.31], [0.0, 0.0, 14.11], [-5.39, 6.35, 14.11], [1.8, 3.81, 14.11], [1.8, 2.54, 15.91], [0.0, 3.81, 15.91], [0.0, 1.27, 15.91], [0.0, 0.0, 17.7], [-5.39, 6.35, 17.7], [1.8, 3.81, 17.7], [1.8, 2.54, 19.5], [0.0, 3.81, 19.5], [0.0, 1.27, 19.5], [3.5, 5.09, 21.24], [-5.19, 6.57, 21.38], [1.77, 4.07, 21.11], [-5.32, 7.43, 23.39], [0.16, 3.6, 23.06], [0.12, 1.12, 23.03], [-3.64, 10.07, 24.67], [-5.4, 6.08, 24.94], [1.91, 3.75, 25.05], [0.0, 5.08, 7.16], [1.8, 6.31, 6.89], [-1.8, 3.86, 6.89], [-1.79, 2.54, 8.55], [-3.59, 3.8, 8.73], [0.0, 6.35, 8.73], [-0.0, 5.08, 10.6], [-1.8, 1.27, 10.52], [-1.8, 3.82, 10.52], [-1.8, 2.54, 12.31], [-3.59, 3.81, 12.31], [0.0, 6.35, 12.31], [0.0, 5.08, 14.11], [-1.8, 1.27, 14.11], [-1.8, 3.81, 14.11], [-1.8, 2.54, 15.91], [-3.59, 3.81, 15.91], [0.0, 6.35, 15.91], [0.0, 5.08, 17.7], [1.8, 6.35, 17.7], [-1.8, 3.81, 17.7], [-1.8, 2.54, 19.5], [-3.59, 3.81, 19.5], [0.0, 6.35, 19.5], [0.0, 5.1, 21.32], [-1.86, 1.46, 21.4], [-1.77, 3.99, 21.33], [-1.68, 2.62, 23.2], [-3.61, 3.63, 23.03], [-0.34, 6.16, 23.24], [0.17, 4.98, 24.89], [-1.71, 1.21, 24.68], [-1.81, 4.09, 24.76], [-6.26, 4.53, 48.43], [-0.14, 1.76, 49.15], [0.68, 2.9, 46.89], [-3.84, 7.95, 46.79], [-2.91, 9.27, 44.66], [-0.22, 1.63, 44.71], [0.68, 2.9, 42.57], [-3.83, 7.96, 42.57], [0.68, 6.71, 40.45], [-0.24, 1.61, 40.45], [0.68, 2.9, 38.33], [-0.24, 5.42, 38.33], [-2.92, 9.25, 36.21], [-0.24, 1.61, 36.21], [0.68, 2.9, 34.09], [-3.83, 7.96, 34.09], [-2.91, 9.28, 32.0], [-0.22, 1.63, 31.94], [0.63, 2.88, 29.72], [-3.87, 7.94, 29.89], [-6.3, 4.52, 28.26], [-0.22, 1.69, 27.46], [-2.67, 1.99, 48.43], [-3.73, 4.3, 49.15], [-2.92, 5.44, 46.89], [-0.25, 5.41, 46.79], [0.69, 6.73, 44.66], [-3.82, 4.17, 44.71], [-2.92, 5.44, 42.57], [-0.24, 5.42, 42.57], [-2.92, 9.25, 40.45], [-3.83, 4.15, 40.45], [-2.92, 5.44, 38.33], [-3.83, 7.96, 38.33], [0.68, 6.71, 36.21], [-3.83, 4.15, 36.21], [-2.92, 5.44, 34.09], [-0.24, 5.42, 34.09], [0.7, 6.74, 32.01], [-3.82, 4.17, 31.93], [-2.82, 5.48, 29.8], [-0.19, 5.4, 29.92], [0.74, 6.85, 27.93], [-3.76, 4.27, 27.66]], "largest_force_eV_per_A": 0.066}, "notes_on_the_results": {"warnings": ["r²SCAN all but closes InAs's gap, so its edges are less sure.", "The joined cell has rearranged, moving an atom of O in ZrO₂ by 2.2 Å, and another search could end elsewhere.", "The crystals have begun to react or mix, and the values include that. These atoms have lost at least half of their shortest bonds to their own crystal, and are bonded to the other: 1 O of ZrO₂ (from Zr to In)."]}, "run_times": ["structure search with the learned potential PET-MAD and D3 (143 atoms): 517 s on 16 vCPUs (AMD EPYC).", "r²SCAN+rVV10 potentials and edges of a bulk crystal in our DFT code, 2 runs (2 to 3 atoms): 3 to 4 s each on 16 vCPUs (AMD EPYC).", "HSE06 band edges of a bulk crystal in our DFT code, 2 runs (2 to 3 atoms): 6 to 7 s each on 16 vCPUs (AMD EPYC, Intel Xeon).", "r²SCAN+rVV10 relaxation of a slab in our DFT code, 3 runs (44 to 143 atoms): 34 to 854 s each on 16 vCPUs (AMD EPYC, Intel Xeon).", "r²SCAN+rVV10 single point of a slab in our DFT code, 3 runs (44 to 143 atoms): 63 to 249 s each on 16 vCPUs (AMD EPYC, Intel Xeon)."]}